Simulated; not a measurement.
{"formula": "RuPd4", "space_group": "I4/m", "property": "magnetic ordering temperature, exchange couplings and magnons", "method": {"name": "r²SCAN linear response, with a classical Monte Carlo", "program": "The DFT code and UppASD 6.0.2"}, "notes": ["The spins are turned slightly, with all the electrons free to relax, and the energy is mapped on E = −Σ J e·e over pairs of unit vectors, so a positive J favours parallel spins.", "The model leaves out anisotropy, which can hold a collinear order against a small gain.", "The Curie–Weiss temperature is much rougher than an ordering temperature, and can have the wrong sign where couplings compete.", "A coupling's neighbours are the number of such pairs that an atom of its first site has, on average.", "The remaining notes are on the crystal's structure and ground state.", "r²SCAN can give a metal moments that are too large, or that the real one lacks, and can choose the wrong order."], "caution": "Some of these results are doubtful; see the notes after them.", "structure": {"cell": {"a": 6.185, "c": 3.881}, "sites": [["Ru", "2a", 0, 0, 0], ["Pd", "8h", 0.2027, 0.399, 0]], "relaxed_in": "r²SCAN", "starting_structure": "a guess, made by putting other elements into a structure that a learned potential had relaxed, and scaling its cell"}, "values": {"neel_temperature_K": null, "mean_field_temperature_K": null, "curie_weiss_temperature_K": -142, "model_keeps_the_order": false, "magnon_bandwidth_meV": null, "mean_spins_with_what_they_induce_μB": {"Ru": 3.22}, "chief_couplings": [{"pair": "Ru–Ru", "distance_Å": 3.88, "neighbours": 2, "spins": "parallel", "J_meV": 20.9}, {"pair": "Ru–Ru", "distance_Å": 4.78, "neighbours": 4, "spins": "opposed", "J_meV": 9.1}, {"pair": "Ru–Ru", "distance_Å": 4.78, "neighbours": 4, "spins": "parallel", "J_meV": 5.5}, {"pair": "Ru–Ru", "distance_Å": 7.28, "neighbours": 4, "spins": "parallel", "J_meV": -4.4}, {"pair": "Ru–Ru", "distance_Å": 7.28, "neighbours": 4, "spins": "opposed", "J_meV": -2.8}, {"pair": "Ru–Ru", "distance_Å": 7.3, "neighbours": 8, "spins": "opposed", "J_meV": -2.9}, {"pair": "Ru–Ru", "distance_Å": 7.76, "neighbours": 2, "spins": "parallel", "J_meV": -4.7}, {"pair": "Ru–Ru", "distance_Å": 9.57, "neighbours": 8, "spins": "parallel", "J_meV": -2.4}]}, "ground_state": {"method": "r²SCAN", "program": "dft", "energy_above_hull_meV_per_atom": 114, "magnetic_order": "antiferromagnetic"}, "notes_on_the_results": {"notes": ["With all its spins parallel, the crystal lies 14 meV per spin above this order in r²SCAN, which is far less than in the model. So its spins don't follow the model, and none of these values can be relied on.", "In this calculation it is a metal. The moment on Pd (0.23 μB) counts as induced, and not as a spin. Induced moments are by Hirshfeld's partitioning.", "All of one atom's couplings add up to: Ru +18.6 meV. In such a sum each counts as positive where it favours this order. The model fades them out between 12 and 24 Å, and each sum is of the faded ones, though the chief couplings are given whole. Pairs that the crystal's symmetry relates have different couplings in this order, which no Heisenberg model on a rigid lattice would give. One cause may be that the order strains the cell, so that the pairs' lengths differ from those listed by up to 0.02 Å. The couplings are therefore averaged, and then add up to: Ru +41.2 meV. In the model, parallel spins lie 39 meV per spin above this order, with the structure held.", "Cooled in UppASD, the model ends in a spiral or canted state, 19 meV per spin below this order. That gain is 48.0% of the cooled state's energy. In that state the Ru–Ru pairs at 3.88 Å that are parallel in this order have a mean cosine of −0.14, and the Ru–Ru pairs at 4.78 Å that are opposed in this order have a mean cosine of +0.65. That is for the averaged couplings. With those that were calculated, a small turn lowers this order's energy markedly, so a canted state or another order may lie lower.", "In a classical Monte Carlo (UppASD) the cooled state orders at 191 K, against 303 K in mean field. Since that state isn't the collinear order that was calculated, neither of its temperatures is given as a value. Couplings from small turns may not hold so far from the calculated order, so they suggest only that turning some spins would lower it.", "The response is on a k-mesh of 648 points, with a smearing of 0.1 eV.", "A metal's distant couplings converge slowly. In our test on 142 metals of up to 16 atoms, by the force theorem, a k-mesh 1.5 times as fine, with the couplings faded out by 36 Å, changed the mean-field temperature by a median 1%. It changed those stiffnesses and magnon speeds that we would give as values by a median 3%, and one in ten by over 14%, and it reversed the order's stability against small turns in 9 of the metals.", "The remaining notes are on the crystal's structure and ground state.", "In its magnetic order, a distortion strains the crystal by up to 0.2%, which is averaged out in the structure that is given.", "The ground state leaves out spin–orbit coupling, which is strong on Ru, and can change or remove the moments, and with them the order and any gap."]}, "run_times": {"this_property": ["r²SCAN single point (10 atoms, 108 k-points, spin-polarised, light settings): 10 s on 4 vCPUs (AMD EPYC).", "r²SCAN single point with exchange couplings (10 atoms, 648 k-points, spin-polarised): 17 min on 16 vCPUs (Intel Xeon).", "UppASD, classical Heisenberg Monte Carlo temperature scan with the model's ground state (2 spins and 808 couplings per cell, supercells of some thousands of spins): 12 min on 2 vCPUs (Intel Xeon).", "Together these used 4.8 vCPU-hours."]}}